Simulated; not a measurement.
{"material": "Pa-3 PtP₂(100) on Fd-3m Ge(100)", "family": "junctions of semiconductors and insulators", "design": {"substrate": "Ge", "film": "PtP2", "fit": 1}, "method": "One abrupt interface between two stoichiometric slabs in vacuum, at 0 K, with the film strained to the substrate. Indices are on the axes of each space group's standard setting. Each crystal was relaxed beforehand in r²SCAN+rVV10 in VASP. The learned potential PET-MAD ranked its faces and endings, and with D3 chose the arrangement, and but for magnetic metals and some other magnets set the film's thinning and inner displacements and each slab's far face, which DFT holds as they are. r²SCAN+rVV10 in our DFT code (PAW, 480 eV, dipole correction) relaxed up to 6 Å on each side of the interface, and the same atoms of each slab alone, for up to three pairs of endings. The values are those of the pair with the highest work of separation less the cost of its two cuts, which is the potential's less what the bare slabs gain in DFT. Band edges are those of the unstrained bulk crystals in HSE06, plus any spin–orbit shift from r²SCAN in VASP, lined up by the atoms' potentials in each slab's middle, and followed to the interface along any field there.", "check_against_measurements": {"summary": "The valence offsets were compared with published measurements on 103 pairs, whatever face was measured, and the conduction offsets on 40, many of them derived from measured gaps. They were 0.91 and 0.93 eV off (root mean square). Half of the valence offsets were within 0.38 eV, but 19 missed by over 1 eV, and the worst by 3.9 eV. Sorted afterwards, those with a face that is said to be made neutral by a partly filled plane, or with a warning of a field, did no better than predicting no change, and those with a gap of over 6 eV were about 1.2 eV off. The work and the dipole are unchecked. About a fifth of the library was added after this comparison: most of its magnets, ordered alloys and semimetals, every crystal of over 24 atoms, and those with Pr, Nd or a noble gas.", "properties": {"valence offset": {"bar": "missed, with a mean error in a change of 0.92 eV, against a bar of 0.35 and 1.76 for predicting no change", "least_change_taken_as_resolved": "0.95 eV"}, "conduction offset": {"bar": "missed, with a mean error in a change of 0.70 eV, against a bar of 0.35 and 1.42 for predicting no change", "least_change_taken_as_resolved": "0.95 eV"}}}, "known_limit": "Our DFT code often warns that a k-mesh, which is shifted off Γ, lacks the crystal's symmetry. For 107 bulk crystals with that warning, the HSE06 gaps were within 0.1 eV of VASP's. Its effect on the slabs is untested.", "warnings": ["Nothing tests how far the two crystals would react in time, or whether this interface could be grown. Other faces, endings or oxygen contents can give very different values."], "caution": "Some of these results are doubtful; see the notes after them.", "substrate": {"formula": "Ge", "space_group": "Fd-3m", "lattice_lengths_A": [5.658, 5.658, 5.658], "face": "(100)", "cells_in_the_ending": 1, "outer_planes_before_relaxing": "Ge, Ge at 1.4 Å, Ge at 2.8 Å", "hse06_gap_eV": 0.67, "r2scan_rvv10_gap_without_spin_orbit_coupling_eV": 0.44, "spin_orbit_coupling_included": true, "bare_ionisation_energy_eV": 4.52, "bare_electron_affinity_eV": 3.85}, "film": {"formula": "PtP2", "space_group": "Pa-3", "lattice_lengths_A": [5.713, 5.713, 5.713], "face": "(100)", "cells_in_the_ending": 1, "outer_planes_before_relaxing": "P₂, Pt₂ at 0.6 Å, P₂ at 1.3 Å, P₂ at 2.9 Å", "on_the_relaxed_bare_face": "each element's outermost atom lies at a depth of 0.0 Å for P and 0.8 Å for Pt", "note": "The lattice lengths are the unstrained crystal's, and the bare levels the strained film's.", "hse06_gap_eV": 1.76, "r2scan_rvv10_gap_without_spin_orbit_coupling_eV": 1.41, "spin_orbit_coupling_included": true, "bare_ionisation_energy_eV": 6.17, "bare_electron_affinity_eV": 4.41}, "fit": "1 cell of PtP₂(100) on 2 of Ge(100), with [001] along [001], in 32.0 Å² and 84 atoms; the film is strained by −1.0% and −1.0% in the plane and +0.5% along its normal", "values": {"valence_offset_eV": -0.67, "conduction_offset_eV": 0.42, "work_of_separation_J_per_m2": 1.85, "shortest_distance_across_A": 2.51, "interface_dipole_eV": 0.98, "alignment": "straddling (type I), with the lower conduction edge in Ge and the higher valence edge in Ge"}, "standard_errors": {}, "definitions": {"valence_offset_eV": "The film's valence edge less the substrate's.", "conduction_offset_eV": "The film's conduction edge less the substrate's.", "work_of_separation_J_per_m2": "The energy to part the interface into two relaxed slabs, with the film still strained.", "shortest_distance_across_A": "The shortest distance between an atom of the substrate and one of the film.", "interface_dipole_eV": "How far joining raises the film's levels against the substrate's, from where a common vacuum level puts them."}, "search": ["the learned potential PET-MAD, with D3's dispersion, relaxed 32 placings, and has a work of separation of 1.97 J/m² for this one", "Ge ends, before relaxing and in one cell of its face, in Ge, Ge at 1.4 Å, Ge at 2.8 Å", "PtP₂ ends, before relaxing and in one cell of its face, in P₂, Pt₂ at 0.6 Å, P₂ at 1.3 Å, P₂ at 2.9 Å", "the far face of Ge, away from the interface, is capped with hydrogen, which the count of atoms includes"], "other_endings": [], "bonding": "shortest distance across 2.51 Å (Pt–Ge, the film's atom first); contacts within 1.17 times their covalent radii and 0.7 Å of both atoms' shortest: Pt–Ge 6.2 per nm² at 2.51–2.54 Å", "structure": {"cell_A": [[4.001, 4.001, 0.0], [-4.001, 4.001, 0.0], [0.0, 0.0, 60.48]], "symbols": "Ge Ge Ge Ge Ge Ge Ge Ge Ge Ge Ge Ge Ge Ge Ge Ge H H Ge Ge Ge Ge Ge Ge Ge Ge Ge Ge Ge Ge Ge Ge Ge Ge H H P P Pt Pt P P P P Pt Pt P P P P Pt Pt P P P P Pt Pt P P P P Pt Pt P P P P Pt Pt P P P P Pt Pt P P P P Pt Pt P P", "substrate_atoms": 36, "positions_from_the_learned_potential_A": [[0.01, 2.01, 8.65], [0.0, 0.01, 10.02], [-2.0, 4.01, 11.43], [2.0, 2.0, 12.85], [-0.0, 2.0, 14.27], [-0.0, 4.0, 15.69], [2.0, 4.0, 17.1], [-2.0, 6.0, 18.51], [0.0, 2.0, 19.93], [0.0, 0.0, 21.34], [-2.0, 4.0, 22.76], [-2.0, 6.0, 24.17], [-0.0, 2.0, 25.55], [-0.02, 0.07, 27.02], [-2.01, 4.04, 28.43], [-1.3, 5.99, 29.77], [1.19, 2.02, 7.7], [-1.19, 2.01, 7.71], [0.01, 6.01, 8.65], [0.0, 4.01, 10.02], [2.0, 4.01, 11.43], [-2.0, 2.0, 12.85], [-0.0, 6.0, 14.27], [-0.0, 8.0, 15.69], [-2.0, 4.0, 17.1], [-2.0, 2.0, 18.51], [0.0, 6.0, 19.93], [-0.0, 4.0, 21.34], [2.0, 4.0, 22.76], [2.0, 6.0, 24.17], [-0.0, 6.0, 25.64], [0.0, 3.92, 27.03], [1.99, 4.02, 28.49], [1.27, 6.06, 29.75], [1.19, 6.02, 7.7], [-1.19, 6.01, 7.71], [-1.19, 5.83, 52.77], [-2.15, 2.78, 52.78], [-0.2, 3.83, 52.07], [-0.14, 7.77, 52.07], [0.96, 1.81, 51.62], [1.84, 4.93, 51.62], [-0.17, 6.92, 49.92], [-1.05, 3.8, 49.92], [1.83, 5.8, 49.3], [-2.17, 5.8, 49.3], [-0.17, 0.69, 48.68], [0.72, 3.8, 48.68], [-1.29, 5.81, 47.08], [-2.16, 2.68, 47.08], [-0.16, 3.81, 46.45], [-0.16, 7.81, 46.45], [0.96, 1.8, 45.81], [1.84, 4.93, 45.81], [-0.16, 6.93, 44.21], [-1.04, 3.8, 44.21], [1.84, 5.8, 43.58], [-2.16, 5.81, 43.58], [-0.16, 0.68, 42.94], [0.71, 3.81, 42.94], [-1.29, 5.81, 41.34], [-2.16, 2.68, 41.34], [-0.16, 3.81, 40.71], [-0.16, 7.81, 40.71], [0.96, 1.8, 40.07], [1.84, 4.93, 40.07], [-0.16, 6.93, 38.47], [-1.04, 3.8, 38.47], [1.84, 5.8, 37.84], [-2.16, 5.81, 37.84], [-0.16, 0.68, 37.2], [0.71, 3.81, 37.2], [-1.29, 5.8, 35.6], [-2.16, 2.68, 35.61], [-0.17, 3.8, 34.98], [-0.17, 7.8, 34.98], [0.95, 1.8, 34.33], [1.84, 4.92, 34.35], [-0.16, 6.95, 32.71], [-1.05, 3.79, 32.68], [1.83, 5.77, 32.15], [-2.17, 5.82, 32.12], [-0.16, 0.71, 31.43], [0.73, 3.8, 31.46]], "relaxed_positions_A": [[0.01, 2.01, 8.65], [0.0, 0.01, 10.02], [-2.0, 4.01, 11.43], [2.0, 2.0, 12.85], [0.0, 2.0, 14.27], [0.0, 4.0, 15.69], [2.0, 4.0, 17.1], [-2.0, 6.0, 18.51], [0.0, 2.0, 19.93], [0.0, 0.0, 21.34], [-2.0, 4.0, 22.76], [-2.0, 6.0, 24.17], [-0.0, 2.0, 25.53], [-0.02, 0.07, 27.02], [-2.0, 4.05, 28.4], [-1.27, 6.0, 29.75], [1.19, 2.02, 7.7], [-1.19, 2.01, 7.71], [0.01, 6.01, 8.65], [0.0, 4.01, 10.02], [2.0, 4.01, 11.43], [-2.0, 2.0, 12.85], [0.0, 6.0, 14.27], [0.0, 8.0, 15.69], [-2.0, 4.0, 17.1], [-2.0, 2.0, 18.51], [0.0, 6.0, 19.93], [0.0, 4.0, 21.34], [2.0, 4.0, 22.76], [2.0, 6.0, 24.17], [0.0, 6.0, 25.63], [0.01, 3.93, 27.01], [1.99, 4.02, 28.47], [1.27, 6.08, 29.73], [1.19, 6.02, 7.7], [-1.19, 6.01, 7.71], [-1.2, 5.81, 52.8], [-2.16, 2.76, 52.8], [-0.21, 3.81, 52.1], [-0.15, 7.76, 52.1], [0.95, 1.79, 51.65], [1.83, 4.92, 51.65], [-0.18, 6.9, 49.95], [-1.06, 3.78, 49.95], [1.82, 5.78, 49.32], [-2.18, 5.79, 49.32], [-0.18, 0.68, 48.71], [0.71, 3.79, 48.71], [-1.3, 5.79, 47.11], [-2.17, 2.66, 47.11], [-0.17, 3.79, 46.47], [-0.17, 7.79, 46.47], [0.95, 1.79, 45.83], [1.83, 4.91, 45.83], [-0.17, 6.91, 44.24], [-1.05, 3.79, 44.24], [1.83, 5.79, 43.6], [-2.17, 5.79, 43.6], [-0.17, 0.66, 42.96], [0.7, 3.79, 42.96], [-1.3, 5.79, 41.37], [-2.17, 2.66, 41.37], [-0.17, 3.79, 40.73], [-0.17, 7.79, 40.73], [0.95, 1.79, 40.09], [1.83, 4.91, 40.09], [-0.17, 6.91, 38.5], [-1.05, 3.79, 38.5], [1.83, 5.79, 37.86], [-2.17, 5.79, 37.86], [-0.17, 0.66, 37.22], [0.7, 3.79, 37.22], [-1.29, 5.79, 35.62], [-2.17, 2.67, 35.62], [-0.17, 3.79, 35.0], [-0.17, 7.79, 35.0], [0.95, 1.79, 34.35], [1.84, 4.91, 34.37], [-0.15, 6.96, 32.74], [-1.04, 3.79, 32.7], [1.84, 5.77, 32.16], [-2.16, 5.82, 32.12], [-0.15, 0.7, 31.46], [0.73, 3.79, 31.5]], "largest_force_eV_per_A": 0.017}, "notes_on_the_results": {"warnings": ["The slab of PtP₂ carries a field, by which its levels are put 0.21 eV higher at the interface than in its middle. The values are less sure for that.", "Alone, the slab of PtP₂ has states deep in its gap, as a face that isn't fully reconstructed does. Its bare levels, the dipole and the work may therefore be far from a real surface's, and so may the line-up where the crystals hardly bond.", "The joined cell has next to no gap in r²SCAN, so the offsets depend on how the states there are filled."]}, "run_times": ["structure search with the learned potential PET-MAD and D3 (84 atoms): 161 s on 16 vCPUs (AMD EPYC).", "r²SCAN+rVV10 potentials and edges of a bulk crystal in our DFT code, 2 runs (2 to 12 atoms): 3 to 4 s each on 16 vCPUs (AMD EPYC).", "HSE06 band edges of a bulk crystal in our DFT code, 2 runs (2 to 12 atoms): 4 to 7 s each on 16 vCPUs (AMD EPYC).", "r²SCAN+rVV10 relaxation of a slab in our DFT code, 3 runs (36 to 84 atoms): 51 to 219 s each on 16 vCPUs (AMD EPYC).", "r²SCAN+rVV10 single point of a slab in our DFT code, 3 runs (36 to 84 atoms): 45 to 72 s each on 16 vCPUs (AMD EPYC)."]}